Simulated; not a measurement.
{"property": "structure and energy of a dislocation's core", "host": "CdTe", "host_structure": "zinc-blende", "dislocation": "perfect 60° dislocation", "burgers_vector": "1/2⟨110⟩, 4.64 Å long", "line": "⟨110⟩", "glide_plane": "{111}", "form": "Cd core: a bonding that the learned potential proposed; Te core: a bonding that the learned potential proposed, split or spread over 10 Å", "series": "The perfect 60° dislocation by host and by form, and the dislocations of CdTe.", "cell": "A periodic cell of 288 atoms, 9.3 Å long along the line, has two straight dislocations of opposite sign. Each lies 22 Å from the nearest other, and the cell was strained to cancel its mean stress, except along the line. They were begun undissociated, and the cell is too small for widely split partials. The two cores are chemically unlike, and can carry opposite charges, which shifts each one's electrostatic potential.", "method": "Plane-wave PAW DFT, at 0 K, with no vibrations or spin–orbit coupling. Every run has a cutoff of 330 eV (the middle of its fade, and below the program's default for many elements), with the DFT code's larger frozen core for Cd and Te, and Gaussian smearing of 0.01 eV. r²SCAN relaxed the structures, at its own lattice. The values in HSE06 and a dielectric-dependent r²SCAN hybrid (13.3% exact exchange, which is 1/ε∞ in r²SCAN) are single points on those. Each supercell's energy follows the DFT code's search for lower electronic states, magnetic ones included. Forces are under 0.005 eV/Å on a 1×1×2 k-mesh that is shifted by a quarter step. The final energies and bands are on Γ-centred meshes, of 1×1×6 in r²SCAN, and 1×1×4 in HSE06 and the dielectric-dependent r²SCAN hybrid.", "search": "Classical potentials, fitted to other crystals of this sort or to this one, relaxed 9527 starts from elasticity, some after heating. DFT relaxed 4 of their low or well-known forms. The learned potential PET-MAD then relaxed 480 random leaps from the lowest, and DFT relaxed 4 of its other forms. Only neutral, stoichiometric cells of this period were tried.", "definition": "Energies are for each Å of one dislocation, as the mean of the two. The excess is over the same atoms in the perfect crystal, and depends on this cell. The core's energy is that less the array's anisotropic elastic energy, such that a lone dipole of width d along x has 2 E_core + 2 K ln(d/b). So it depends on the choice of b as the core's radius. The excess volume is the cell's over the crystal's for the same atoms, at the crystal's length along the line. Forms are compared by the core's energy, with r²SCAN's elastic energies in every method.", "known_errors": "This kind of calculation missed its check against measurements. Only 4 of 11 HSE06 level depths were within a factor of 1.5 (median error 61%), and those of partials in CdTe, ZnSe and GaN, which charge each other in these cells, were 680–850% too deep. r²SCAN matched 9 of 11 imaged forms, no better than guessing, missing AlN's edge and GaN's mixed core. Two spacings in CdTe were 1% and 11% too wide. Energies and bond lengths are unchecked. For the lowest forms of 12 partials and Lomer dislocations, a cell with 1.8 times the atoms changed the core's energy by 0.005 eV/Å (2%) on average, and the array's HSE06 gap by 0.05 eV (5%). Split and metallic cores can change several times as much. In 19 random cases, twice as many leaps from another seed found a lower form twice, by up to 0.015 eV/Å (4%), and once missed the first search's, by 0.07 eV/Å (12%). In 58 tests of r²SCAN, PBEsol and RPBE on small cells, these settings gave forces within 0.5% of those at 600 eV with the default cores.", "doubts": ["Some of these results are doubtful; see the notes after them."], "excess_energy_eV_per_ang": {"r²SCAN": 0.537, "HSE06": 0.561, "dielectric-dependent r²SCAN hybrid": 0.563}, "in_r²SCAN": {"core_energy_eV_per_ang": 0.24, "elastic_energy_eV_per_ang": 0.297, "prefactor_K_eV_per_ang": 0.21, "excess_volume_ang3_per_ang": -0.7, "crystal": {"lattice_ang": {"a": 6.558}, "stiffness_GPa": {"C11": 52, "C12": 35, "C44": 20}}}, "forms": {"energy_over_r²SCAN's_lowest_form_eV_per_ang": {"Cd core: a bonding that the learned potential proposed; Te core: a bonding that the learned potential proposed, split or spread over 10 Å": {"r²SCAN": 0.0, "HSE06": 0.0, "dielectric-dependent r²SCAN hybrid": 0.0}, "another bonding, which relaxed from the start 'glide set, with a 5/7 ring and its core atoms paired along the line' (rings as seen along the line)": {"r²SCAN": 0.02, "HSE06": 0.019, "dielectric-dependent r²SCAN hybrid": 0.021}, "glide set, with a 5/7 ring and a single period (rings as seen along the line)": {"HSE06": 0.04, "dielectric-dependent r²SCAN hybrid": 0.04}}, "caution": "Some of these results are doubtful; see the notes after them.", "starts_that_gave_no_form_of_their_own": {"shuffle set, with a fivefold column": "The two dislocations glided towards each other.", "shuffle set, reconstructed": "The two dislocations glided towards each other."}, "notes_on_the_results": {"caution": ["The forms' two cores ended from 23 to 26 Å apart along x. The elastic term makes up for that only roughly: one 60° core of Si differed by 0.06 eV/Å (18%) between 17 and 21 Å."]}}, "Kohn_Sham_levels": {"about": "In eV above the perfect crystal's valence edge, as the potential at the atoms farthest from the cores places it, and at the mesh's k-points. They include the shifts from the array's strain. Where has_gap is false, bands overlap or are partly filled. bands has up to four filled and four empty ones that reach into the gap (in a magnetic cell each is one spin's), each as its lowest and highest level, its filling, and at its end nearest mid-gap its shares within 2.3 bonds of the Cd core and the Te core (where an even spread gives 0.12).", "r²SCAN": {"crystal's_gap": 1.17, "highest_filled_level": 0.59, "lowest_empty_level": 1.1, "has_gap": true}, "HSE06": {"crystal's_gap": 1.52, "highest_filled_level": 0.61, "lowest_empty_level": 1.43, "has_gap": true, "bands": [[-0.08, 0.06, 1.0, 0.01, 0.44], [-0.01, 0.14, 1.0, 0.03, 0.24], [0.08, 0.24, 1.0, 0.01, 0.41], [0.49, 0.61, 1.0, 0.0, 0.84], [1.43, 2.02, 0.0, 0.22, 0.09]]}, "dielectric-dependent r²SCAN hybrid": {"crystal's_gap": 1.82, "highest_filled_level": 0.62, "lowest_empty_level": 1.71, "has_gap": true}}, "structure_in_r²SCAN": {"about": "z is along the line, and y normal to {111}. The atoms nearest to a core are given as element, x, y and z in Å from its middle, and Löwdin charge in e (less the cell's mean). Atoms count as bonded within 1.2 times the crystal's bond, and like ones that share no unlike neighbour within 1.22 times their covalent radii's sum and 1.4 bonds (1.5 if both lack a neighbour). A core is named after the element of most of its oddly bonded atoms.", "cell_ang": [[21.65, -22.77, -0.93], [26.37, 22.77, 0.5], [0.0, 0.0, 9.27]], "Cd core": {"period_ang": 9.27, "in_9.27_ang_of_line": {"rings_of_3_4_5_or_7_atoms": {"3": 1, "5": 4, "7": 6}, "atoms_without_their_four_usual_neighbours": {"Cd bonded to 2 Cd and 2 Te": 2, "Cd bonded to 2 Cd and 3 Te": 1, "Cd bonded to 3 Te": 1}}, "shortest_and_longest_bonds_ang": {"Cd–Te": [2.73, 3.0], "Cd–Cd": [2.8, 2.89]}, "least_and_greatest_bond_angle_deg": [58, 153], "least_and_greatest_Voronoi_volume_percent_over_the_crystal's": [-14.5, 14.6], "electron's_potential_energy_around_it_over_the_far_atoms'_eV": -0.2, "atoms": ["Cd 0.88 0.43 8.52 0.91", "Cd -1.45 0.42 0.95 0.80", "Cd 1.66 0.53 3.77 1.02", "Cd -1.69 0.53 7.40 0.81", "Te 1.89 -0.87 6.14 -1.08", "Te 2.03 -0.92 1.43 -1.10", "Te -1.84 3.10 1.77 -1.13", "Te 1.97 3.04 8.55 -1.12", "Te -1.88 3.11 6.36 -1.13", "Te -3.59 -0.88 2.26 -1.09", "Te 1.90 3.24 3.90 -1.09", "Cd 1.20 -3.70 5.65 1.07", "Cd 1.22 -3.78 1.05 1.06", "Te -3.91 -0.99 6.88 -1.09", "Cd 0.71 4.15 6.32 1.09", "Cd 0.73 4.20 1.50 1.09", "Cd 4.73 0.09 6.01 1.06", "Te -1.57 -4.49 5.21 -1.06", "Te -1.56 -4.50 0.57 -1.07", "Cd -3.11 -3.70 2.82 1.07", "Cd 4.83 0.12 1.32 1.07", "Cd -3.13 -3.75 7.48 1.07", "Cd -5.13 0.13 4.48 1.08", "Cd -3.15 4.06 8.72 1.08", "Cd -3.23 4.03 4.05 1.09", "Cd -5.20 0.01 9.25 1.06", "Te 2.56 -4.65 7.98 -1.07", "Te 2.58 -4.67 3.37 -1.06"]}, "Te core": {"period_ang": 9.27, "in_9.27_ang_of_line": {"rings_of_3_4_5_or_7_atoms": {"4": 1, "5": 2, "7": 3}, "atoms_without_their_four_usual_neighbours": {"Te bonded to 2 Cd and 1 Te": 1, "Te bonded to 3 Cd": 3, "Te bonded to 3 Cd and 1 Te": 1}}, "shortest_and_longest_bonds_ang": {"Cd–Te": [2.74, 3.04], "Te–Te": [2.82, 2.82]}, "least_and_greatest_bond_angle_deg": [83, 136], "least_and_greatest_Voronoi_volume_percent_over_the_crystal's": [-5.6, 16.9], "electron's_potential_energy_around_it_over_the_far_atoms'_eV": 0.21, "atoms": ["Te 0.25 -0.43 5.14 -0.52", "Te 0.82 -0.35 0.66 -1.09", "Cd -1.71 0.79 0.92 1.08", "Cd 2.02 0.49 3.13 1.06", "Te -2.10 -0.50 3.60 -0.59", "Cd 3.24 0.52 8.78 1.06", "Te -3.26 -0.46 8.32 -1.05", "Cd 0.94 -3.15 0.72 1.09", "Cd 0.92 -3.21 5.30 1.08", "Cd -3.34 0.72 5.85 1.07", "Te -2.13 3.35 5.92 -1.06", "Te 2.18 3.33 3.69 -1.07", "Te 2.29 3.32 8.40 -1.07", "Te -1.96 3.56 1.29 -1.07", "Cd 0.75 4.10 6.04 1.07", "Te 4.20 -0.46 6.39 -1.01", "Cd -2.89 -3.18 7.91 1.09", "Cd -2.84 -3.31 3.30 1.08", "Cd 0.84 4.36 1.36 1.07", "Te 4.50 -0.37 2.01 -1.09", "Te -1.64 -4.22 0.92 -1.09", "Te -1.66 -4.29 5.62 -1.10", "Te 2.22 -4.11 7.63 -1.09", "Te 2.27 -4.15 3.00 -1.09"]}}, "notes_on_the_results": {"doubts": ["A core is split or spread over 10 Å, so its parts lie nearer to the other dislocation than its middle does, and its energy depends on this cell more than a compact one's."]}, "run_times": ["r²SCAN relaxations of a clean dipole's atoms and cell, in the DFT code, 4 runs (288 atoms): 56 to 96 s each on one H100.", "r²SCAN single point of a clean dipole, with a search for lower electronic states, in the DFT code (288 atoms): 36 s on one H200.", "HSE06 single point of a clean dipole, with a search for lower electronic states, in the DFT code (288 atoms): 61 s on one H200.", "dielectric-dependent r²SCAN hybrid single point of a clean dipole, with a search for lower electronic states, in the DFT code (288 atoms): 82 s on one H200.", "r²SCAN relaxations of a clean dipole's atoms and cell, in the DFT code, 4 runs (288 atoms): 61 to 107 s each on one H200.", "a search for other forms of the cores, with the learned potential PET-MAD, 3 runs (288 atoms): 412 to 705 s each on 16 vCPUs (AMD EPYC, Intel Xeon).", "r²SCAN single point of the perfect supercell, with a search for lower electronic states, in the DFT code (288 atoms): 30 s on one H200.", "HSE06 single point of the perfect supercell, with a search for lower electronic states, in the DFT code (288 atoms): 41 s on one H200.", "dielectric-dependent r²SCAN hybrid single point of the perfect supercell, with a search for lower electronic states, in the DFT code (288 atoms): 60 s on one H200."]}